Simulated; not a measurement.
{"material": "Cmcm ZrSi₂(010) on Fm-3m HfO₂(111)", "family": "metals on semiconductors and insulators", "design": {"substrate": "HfO2 Fm-3m", "film": "ZrSi2", "fit": 1}, "method": "One abrupt interface between two stoichiometric slabs in vacuum, at 0 K, with the film strained to the substrate. Indices are on the axes of each space group's standard setting. Each crystal was relaxed beforehand in r²SCAN+rVV10 in VASP. The learned potential PET-MAD ranked its faces and endings, and with D3 chose the arrangement, and but for magnetic metals and some other magnets set the film's thinning and inner displacements and each slab's far face, which DFT holds as they are. r²SCAN+rVV10 in our DFT code (PAW, 480 eV, dipole correction) relaxed up to 6 Å on each side of the interface, and the same atoms of each slab alone, for up to three pairs of endings. The values are those of the pair with the highest work of separation less the cost of its two cuts, which is the potential's less what the bare slabs gain in DFT. Band edges are those of the unstrained bulk crystals in HSE06, plus any spin–orbit shift from r²SCAN in VASP, lined up by the atoms' potentials in each slab's middle, and followed to the interface along any field there.", "check_against_measurements": {"summary": "The barriers were compared with published measurements on 249 pairs, whatever face was measured and with a pair's two barriers related by its measured gap, and were 0.45 eV off for electrons and 0.53 for holes (root mean square), with the largest misses on wide gaps. Their differences between two substrates under one metal beat predicting none, though for electrons only narrowly without the gaps of over 5 eV, but those between two metals on one substrate didn't: they were 0.44 eV off against 0.38, though 70% of those measured at 0.2 eV or more had the right sign. The works were compared with those of 62 pairs, mostly from liquid drops on ceramics or glass and then raised by 28% (the median by which the solid metals' calculated surface energies exceed their liquids' measured surface tensions), and were 0.76 J/m² too high on average, most of all on nitrides, SiC and diamond, and their differences were worse than predicting none (1.04 against 0.54 J/m²). The dipole is unchecked. Where two metals' barriers were calculated to differ by 0.65 eV or more, the measured difference was typically a third of that, so a ranking of metals is the calculation's, and may not hold in real contacts. The 25 electron barriers that were calculated at 0.6 eV or less, with 1.5 eV or more for holes, were 0.5 eV too low on average. About a fifth of the library was added after this comparison: most of its magnets, ordered alloys and semimetals, every crystal of over 24 atoms, and those with Pr, Nd or a noble gas. Eleven electron barriers with those metals, seven of them Cr's, were then 0.77 eV off, or 0.43 without Cr on BN, which was 2.2 eV too low. Three more were stopped unfinished.", "properties": {"electron barrier": {"bar": "missed, with an error in a change of substrate of 0.63 eV, against a bar of 0.40 and 1.31 for predicting no change", "least_change_taken_as_resolved": "0.65 eV"}, "hole barrier": {"bar": "missed, with an error in a change of substrate of 0.80 eV, against a bar of 0.40 and 1.71 for predicting no change", "least_change_taken_as_resolved": "0.8 eV"}}, "failed": {"a barrier's change between two metals on one substrate": "an error of 0.44 eV, against a bar of 0.40 and 0.38 for predicting no change", "work of separation": "an error in a change of 1.04 J/m², against a bar of 0.45 and 0.54 for predicting no change"}}, "known_limit": "Against measurements of liquid metals on crystals with a gap, this method's works of separation did worse than predicting no change. They are those of ideal, clean faces, and can be many times the measured ones, above all on diamond, SiC and nitrides. Our DFT code often warns that a k-mesh, which is shifted off Γ, lacks the crystal's symmetry. For 107 bulk crystals with that warning, the HSE06 gaps were within 0.1 eV of VASP's. Its effect on the slabs is untested.", "warnings": ["Nothing tests how far the two crystals would react in time, or whether this interface could be grown. Other faces, endings or oxygen contents can give very different values."], "substrate": {"formula": "HfO2", "space_group": "Fm-3m", "lattice_lengths_A": [5.038, 5.038, 5.038], "face": "(111)", "cells_in_the_ending": 1, "outer_planes_before_relaxing": "O, Hf at 0.7 Å, O at 1.5 Å, O at 2.9 Å", "on_the_relaxed_bare_face": "each element's outermost atom lies at a depth of 0.0 Å for O and 0.8 Å for Hf", "hse06_gap_eV": 5.43, "r2scan_rvv10_gap_without_spin_orbit_coupling_eV": 4.29, "spin_orbit_coupling_included": true, "bare_ionisation_energy_eV": 7.87, "bare_electron_affinity_eV": 2.43}, "film": {"formula": "ZrSi2", "space_group": "Cmcm", "lattice_lengths_A": [3.682, 14.811, 3.664], "face": "(010)", "cells_in_the_ending": 1, "outer_planes_before_relaxing": "Zr, Si at 0.8 Å, Si at 2.3 Å", "on_the_relaxed_bare_face": "each element's outermost atom lies at a depth of 0.0 Å for Zr and 0.4 Å for Si", "note": "The lattice lengths are the unstrained crystal's, and the bare levels the strained film's.", "bare_work_function_eV": 3.4}, "fit": "5 cells of ZrSi₂(010) on 6 of HfO₂(111), with [001] along [10-1], in 65.9 Å² and 186 atoms; the film is strained by +0.5% and −2.8% in the plane and +1.0% along its normal", "values": {"electron_barrier_eV": 1.54, "hole_barrier_eV": 3.89, "work_of_separation_J_per_m2": 1.52, "shortest_distance_across_A": 2.22, "interface_dipole_eV": -0.57}, "standard_errors": {"electron_barrier_eV": 0.29, "hole_barrier_eV": 0.29, "interface_dipole_eV": 0.73, "shortest_distance_across_A": 0.27}, "definitions": {"electron_barrier_eV": "The substrate's conduction edge less the Fermi level.", "hole_barrier_eV": "The Fermi level less the substrate's valence edge.", "work_of_separation_J_per_m2": "The energy to part the interface into two relaxed slabs, with the film still strained.", "shortest_distance_across_A": "The shortest distance between an atom of the substrate and one of the film.", "interface_dipole_eV": "How far joining raises the film's levels against the substrate's, from where a common vacuum level puts them.", "standard_errors": "Rough allowances for tied endings, a field in a slab, charge in r²SCAN's bands or a semimetal's gap on the k-mesh. They aren't statistical, and leave out the method's own error."}, "search": ["the learned potential PET-MAD, with D3's dispersion, relaxed 30 placings of 3 pairs of endings, and has a work of separation of 1.61 J/m² for this one", "HfO₂ ends, before relaxing and in one cell of its face, in O, Hf at 0.7 Å, O at 1.5 Å, O at 2.9 Å", "ZrSi₂ ends, before relaxing and in one cell of its face, in Zr, Si at 0.8 Å, Si at 2.3 Å"], "other_endings": ["in the same DFT with ZrSi₂ ending in Si₂, Zr at 2.1 Å, Si at 2.9 Å, which ranks 0.01 J/m² behind: electron barrier 2.12 eV, hole barrier 3.32 eV, dipole +0.89 eV and work of separation 1.51 J/m², with a bare work function of 5.44 eV for ZrSi₂ and Si–O nearest across (its joined cell's furthest atom, of O, moved 0.70 Å)", "in the same DFT with ZrSi₂ ending in Si, Zr at 0.8 Å, Si₂ at 2.9 Å, which ranks 0.44 J/m² behind: electron barrier 1.48 eV, hole barrier 3.95 eV, dipole +0.42 eV and work of separation 0.97 J/m², with a bare work function of 4.34 eV for ZrSi₂ and Si–O nearest across (its joined cell's furthest atom, of O, moved 1.04 Å)", "another pair of endings ties with the first, in this ranking or in the potential's alone, so its values could have come first"], "bonding": "shortest distance across 2.22 Å (Zr–O, the film's atom first); contacts within 1.17 times their covalent radii and 0.7 Å of both atoms' shortest: Zr–O 10.6 per nm² at 2.22–2.66 Å, Si–Hf 1.5 per nm² at 3.03 Å, Zr–Hf 1.5 per nm² at 3.18 Å", "structure": {"cell_A": [[3.562, 0.0, 0.0], [0.0, 18.511, 0.0], [0.0, 0.0, 48.0]], "symbols": "O Hf O O Hf O O Hf O O Hf O O Hf O O Hf O O Hf O O Hf O O Hf O O Hf O O Hf O O Hf O O Hf O O Hf O O Hf O O Hf O O Hf O O Hf O O Hf O O Hf O O Hf O O Hf O O Hf O O Hf O O Hf O O Hf O O Hf O O Hf O O Hf O O Hf O O Hf O O Hf O O Hf O O Hf O O Hf O O Hf O O Hf O O Hf O O Hf O O Hf O O Hf O O Hf O Si Si Zr Si Si Zr Si Si Zr Si Si Zr Si Si Zr Si Si Zr Si Si Zr Si Si Zr Si Si Zr Si Si Zr Si Si Zr Si Si Zr Si Si Zr Si Si Zr Si Si Zr Si Si Zr Si Si Zr Si Si Zr Si Si Zr Si Si Zr", "substrate_atoms": 126, "positions_from_the_learned_potential_A": [[0.0, 2.06, 7.04], [3.56, 18.5, 7.84], [1.78, 1.03, 8.57], [0.0, 18.51, 9.98], [1.78, 1.03, 10.72], [3.56, 2.06, 11.45], [1.78, 1.03, 12.91], [0.0, 2.06, 13.64], [-0.0, 0.0, 14.37], [0.0, 2.06, 15.82], [-0.0, 0.0, 16.55], [1.78, 1.03, 17.28], [-0.0, 0.0, 18.73], [1.78, 1.03, 19.46], [0.0, 2.06, 20.18], [1.8, 1.0, 21.66], [0.01, 2.02, 22.28], [0.04, 18.45, 23.12], [0.02, 2.04, 24.44], [0.06, 0.11, 25.21], [1.8, 1.35, 26.24], [1.78, 5.14, 7.04], [1.78, 3.08, 7.84], [0.0, 4.11, 8.57], [1.78, 3.08, 9.98], [3.56, 4.11, 10.72], [1.78, 5.14, 11.45], [3.56, 4.11, 12.91], [1.78, 5.14, 13.64], [1.78, 3.09, 14.37], [1.78, 5.14, 15.82], [1.78, 3.09, 16.55], [3.56, 4.11, 17.28], [1.78, 3.09, 18.73], [-0.0, 4.11, 19.46], [1.78, 5.14, 20.18], [0.01, 4.13, 21.66], [1.79, 5.16, 22.26], [1.8, 3.08, 23.02], [1.79, 5.15, 24.44], [1.8, 3.13, 25.05], [0.01, 4.05, 25.85], [0.0, 8.23, 7.04], [3.56, 6.16, 7.84], [1.78, 7.2, 8.57], [0.0, 6.17, 9.98], [1.78, 7.2, 10.72], [3.56, 8.23, 11.45], [1.78, 7.2, 12.91], [0.0, 8.23, 13.64], [-0.0, 6.17, 14.37], [0.0, 8.23, 15.82], [-0.0, 6.17, 16.55], [1.78, 7.2, 17.28], [-0.0, 6.17, 18.73], [1.78, 7.2, 19.46], [0.0, 8.23, 20.18], [1.79, 7.2, 21.63], [0.0, 8.23, 22.3], [0.01, 6.21, 23.08], [0.0, 8.16, 24.66], [0.01, 6.04, 25.17], [1.79, 6.92, 26.18], [1.78, 11.31, 7.04], [1.78, 9.25, 7.84], [0.0, 10.28, 8.57], [1.78, 9.25, 9.98], [3.56, 10.28, 10.72], [1.78, 11.31, 11.45], [3.56, 10.28, 12.91], [1.78, 11.31, 13.64], [1.78, 9.26, 14.37], [1.78, 11.31, 15.82], [1.78, 9.26, 16.55], [3.56, 10.28, 17.28], [1.78, 9.26, 18.73], [3.56, 10.28, 19.46], [1.78, 11.31, 20.18], [3.56, 10.38, 21.81], [1.78, 11.38, 22.46], [1.78, 9.16, 23.15], [1.76, 11.11, 24.73], [1.78, 9.1, 25.22], [3.54, 10.09, 26.36], [0.0, 14.4, 7.04], [3.56, 12.33, 7.84], [1.78, 13.37, 8.57], [0.0, 12.34, 9.98], [1.78, 13.37, 10.72], [3.56, 14.4, 11.45], [1.78, 13.37, 12.91], [0.0, 14.4, 13.64], [-0.0, 12.34, 14.37], [0.0, 14.4, 15.82], [-0.0, 12.34, 16.55], [1.78, 13.37, 17.28], [-0.0, 12.34, 18.73], [1.78, 13.37, 19.46], [0.0, 14.4, 20.18], [1.77, 13.32, 21.75], [3.54, 14.43, 22.43], [3.55, 12.47, 23.46], [3.48, 14.89, 24.72], [3.54, 12.12, 25.61], [1.74, 13.38, 25.96], [1.78, 17.48, 7.04], [1.78, 15.42, 7.84], [0.0, 16.45, 8.57], [1.78, 15.42, 9.98], [3.56, 16.45, 10.72], [1.78, 17.48, 11.45], [3.56, 16.45, 12.91], [1.78, 17.48, 13.64], [1.78, 15.43, 14.37], [1.78, 17.48, 15.82], [1.78, 15.43, 16.55], [3.56, 16.45, 17.28], [1.78, 15.43, 18.73], [-0.0, 16.45, 19.46], [1.78, 17.48, 20.18], [3.56, 16.44, 21.66], [1.79, 17.45, 22.3], [1.74, 15.44, 23.13], [1.85, 17.58, 24.68], [1.65, 15.53, 25.36], [0.22, 17.05, 26.53], [1.81, 11.77, 40.96], [0.03, 13.63, 40.94], [0.03, 11.77, 38.76], [1.81, 13.62, 38.02], [0.03, 9.92, 36.44], [1.81, 11.77, 35.63], [1.81, 9.92, 33.5], [0.03, 11.77, 33.47], [0.03, 13.62, 31.32], [1.81, 11.79, 30.45], [0.02, 11.86, 28.86], [1.8, 10.03, 28.29], [1.81, 8.07, 40.96], [0.03, 9.92, 40.94], [0.03, 8.07, 38.76], [1.81, 9.92, 38.02], [0.03, 6.22, 36.44], [1.81, 8.07, 35.63], [1.81, 6.22, 33.5], [0.03, 8.07, 33.47], [0.03, 9.96, 31.37], [1.81, 8.11, 30.6], [0.02, 8.18, 29.05], [1.8, 6.4, 28.3], [1.81, 4.37, 40.96], [0.03, 6.22, 40.94], [0.03, 4.37, 38.76], [1.81, 6.22, 38.02], [0.03, 2.52, 36.44], [1.81, 4.37, 35.63], [1.81, 2.52, 33.5], [0.03, 4.37, 33.47], [0.03, 6.2, 31.32], [1.81, 4.37, 30.32], [0.02, 4.38, 28.71], [1.81, 2.31, 28.33], [1.81, 0.66, 40.96], [0.03, 2.52, 40.94], [0.03, 0.66, 38.76], [1.81, 2.52, 38.02], [0.03, 17.33, 36.44], [1.81, 0.67, 35.63], [1.81, 17.33, 33.5], [0.03, 0.67, 33.47], [0.03, 2.53, 31.33], [1.81, 0.63, 30.64], [0.03, 0.55, 29.1], [1.8, 17.24, 28.2], [1.81, 15.47, 40.96], [0.03, 17.33, 40.94], [0.03, 15.47, 38.76], [1.81, 17.33, 38.02], [0.03, 13.63, 36.44], [1.81, 15.48, 35.63], [1.81, 13.63, 33.5], [0.03, 15.48, 33.47], [0.03, 17.28, 31.36], [1.81, 15.45, 30.48], [0.02, 15.41, 28.92], [1.8, 13.63, 28.2]], "relaxed_positions_A": [[0.0, 2.06, 7.04], [3.56, 18.5, 7.84], [1.78, 1.03, 8.57], [0.0, 18.51, 9.98], [1.78, 1.03, 10.72], [3.56, 2.06, 11.45], [1.78, 1.03, 12.91], [0.0, 2.06, 13.64], [0.0, 0.0, 14.37], [0.0, 2.06, 15.82], [0.0, 0.0, 16.55], [1.78, 1.03, 17.28], [0.0, 0.0, 18.73], [1.78, 1.03, 19.46], [0.0, 2.06, 20.18], [1.8, 1.03, 21.66], [0.02, 2.05, 22.33], [0.03, 18.43, 23.09], [0.04, 1.97, 24.41], [0.03, 0.09, 25.21], [1.83, 1.26, 26.15], [1.78, 5.14, 7.04], [1.78, 3.08, 7.84], [0.0, 4.11, 8.57], [1.78, 3.08, 9.98], [3.56, 4.11, 10.72], [1.78, 5.14, 11.45], [3.56, 4.11, 12.91], [1.78, 5.14, 13.64], [1.78, 3.09, 14.37], [1.78, 5.14, 15.82], [1.78, 3.09, 16.55], [3.56, 4.11, 17.28], [1.78, 3.09, 18.73], [0.0, 4.11, 19.46], [1.78, 5.14, 20.18], [0.01, 4.09, 21.61], [1.79, 5.16, 22.33], [1.8, 3.15, 23.07], [1.79, 5.32, 24.47], [1.8, 3.14, 25.15], [0.02, 4.07, 25.56], [0.0, 8.23, 7.04], [3.56, 6.16, 7.84], [1.78, 7.2, 8.57], [0.0, 6.17, 9.98], [1.78, 7.2, 10.72], [3.56, 8.23, 11.45], [1.78, 7.2, 12.91], [0.0, 8.23, 13.64], [0.0, 6.17, 14.37], [0.0, 8.23, 15.82], [0.0, 6.17, 16.55], [1.78, 7.2, 17.28], [0.0, 6.17, 18.73], [1.78, 7.2, 19.46], [0.0, 8.23, 20.18], [1.79, 7.22, 21.59], [0.0, 8.21, 22.32], [0.01, 6.18, 23.0], [0.0, 8.15, 24.51], [0.01, 6.09, 25.26], [1.79, 7.14, 26.17], [1.78, 11.31, 7.04], [1.78, 9.25, 7.84], [0.0, 10.28, 8.57], [1.78, 9.25, 9.98], [3.56, 10.28, 10.72], [1.78, 11.31, 11.45], [3.56, 10.28, 12.91], [1.78, 11.31, 13.64], [1.78, 9.26, 14.37], [1.78, 11.31, 15.82], [1.78, 9.26, 16.55], [3.56, 10.28, 17.28], [1.78, 9.26, 18.73], [3.56, 10.28, 19.46], [1.78, 11.31, 20.18], [3.56, 10.41, 21.79], [1.78, 11.39, 22.53], [1.79, 9.18, 23.09], [1.76, 11.08, 24.74], [1.79, 9.05, 25.17], [3.54, 9.93, 26.35], [0.0, 14.4, 7.04], [3.56, 12.33, 7.84], [1.78, 13.37, 8.57], [0.0, 12.34, 9.98], [1.78, 13.37, 10.72], [3.56, 14.4, 11.45], [1.78, 13.37, 12.91], [0.0, 14.4, 13.64], [0.0, 12.34, 14.37], [0.0, 14.4, 15.82], [0.0, 12.34, 16.55], [1.78, 13.37, 17.28], [0.0, 12.34, 18.73], [1.78, 13.37, 19.46], [0.0, 14.4, 20.18], [1.76, 13.28, 21.69], [3.52, 14.41, 22.49], [3.54, 12.49, 23.47], [3.46, 15.0, 24.68], [3.54, 12.05, 25.73], [1.73, 13.39, 25.88], [1.78, 17.48, 7.04], [1.78, 15.42, 7.84], [0.0, 16.45, 8.57], [1.78, 15.42, 9.98], [3.56, 16.45, 10.72], [1.78, 17.48, 11.45], [3.56, 16.45, 12.91], [1.78, 17.48, 13.64], [1.78, 15.43, 14.37], [1.78, 17.48, 15.82], [1.78, 15.43, 16.55], [3.56, 16.45, 17.28], [1.78, 15.43, 18.73], [0.0, 16.45, 19.46], [1.78, 17.48, 20.18], [3.55, 16.44, 21.62], [1.79, 17.42, 22.36], [1.73, 15.39, 23.04], [1.84, 17.53, 24.61], [1.62, 15.51, 25.45], [0.27, 17.07, 26.55], [1.79, 11.65, 40.92], [0.02, 13.51, 40.9], [0.02, 11.65, 38.72], [1.8, 13.5, 37.98], [0.02, 9.8, 36.4], [1.8, 11.65, 35.6], [1.8, 9.8, 33.46], [0.02, 11.65, 33.43], [0.02, 13.49, 31.27], [1.79, 11.67, 30.37], [0.01, 11.76, 28.75], [1.79, 9.93, 28.23], [1.79, 7.95, 40.92], [0.02, 9.8, 40.9], [0.02, 7.95, 38.72], [1.8, 9.8, 37.98], [0.02, 6.1, 36.4], [1.8, 7.95, 35.6], [1.8, 6.1, 33.46], [0.02, 7.95, 33.43], [0.01, 9.84, 31.33], [1.8, 7.99, 30.57], [0.01, 8.04, 29.02], [1.79, 6.25, 28.23], [1.79, 4.24, 40.92], [0.02, 6.1, 40.9], [0.02, 4.25, 38.72], [1.8, 6.1, 37.98], [0.02, 2.4, 36.4], [1.8, 4.25, 35.6], [1.8, 2.4, 33.46], [0.02, 4.25, 33.43], [0.02, 6.09, 31.27], [1.8, 4.25, 30.16], [0.02, 4.23, 28.19], [1.8, 2.23, 28.29], [1.79, 0.54, 40.92], [0.02, 2.4, 40.9], [0.02, 0.54, 38.72], [1.8, 2.4, 37.98], [0.02, 17.21, 36.4], [1.8, 0.55, 35.6], [1.8, 17.21, 33.46], [0.02, 0.55, 33.43], [0.02, 2.41, 31.3], [1.8, 0.52, 30.62], [0.02, 0.47, 29.08], [1.79, 17.14, 28.25], [1.79, 15.35, 40.92], [0.02, 17.21, 40.9], [0.02, 15.35, 38.72], [1.8, 17.2, 37.98], [0.02, 13.5, 36.4], [1.8, 15.36, 35.6], [1.8, 13.5, 33.46], [0.02, 15.36, 33.43], [0.02, 17.17, 31.34], [1.8, 15.33, 30.42], [0.01, 15.3, 28.83], [1.79, 13.53, 28.09]], "largest_force_eV_per_A": 0.074}, "run_times": ["structure search with the learned potential PET-MAD and D3 (186 atoms): 571 s on 16 vCPUs (AMD EPYC).", "r²SCAN+rVV10 potentials and edges of a bulk crystal in our DFT code (3 atoms): 7 s on 16 vCPUs (Intel Xeon).", "HSE06 band edges of a bulk crystal in our DFT code (3 atoms): 8 s on 16 vCPUs (Intel Xeon).", "r²SCAN+rVV10 relaxation of a slab in our DFT code, 9 runs (60 to 186 atoms): 50 to 3,762 s each on 16 vCPUs (AMD EPYC, Intel Xeon).", "r²SCAN+rVV10 single point of a slab in our DFT code, 3 runs (186 atoms): 228 to 244 s each on 60 vCPUs (AMD EPYC).", "r²SCAN+rVV10 single point of a slab in our DFT code, 4 runs (60 to 126 atoms): 26 to 163 s each on 16 vCPUs (AMD EPYC, Intel Xeon)."]}